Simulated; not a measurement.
{"series": "Ordered monolayers: R–SH → RS* + ½ H₂; bare Pt(111); 3.00 molecules per nm²", "what_changes": "the tail", "about": "These values are gathered from the members' own records, and the series may have further members that aren't given here. A pair of members is compared in the methods that have both. The methods disagree on it if two put it in opposite orders, each by more than any stated margin, and it's otherwise too close to tell if one is within that margin. Signs are counted likewise. A percentage is null where the mean size is within the margin. Agreement between methods doesn't show that they're right.", "quantities": [{"quantity": "the energy of the equation, per molecule, in eV", "methods_and_checks": ["Plane-wave PAW DFT in VASP 6.6.1, at 0 K with no vibrations. rev-vdW-DF2 relaxed the structures, and r²SCAN+rVV10, optB88-vdW and BEEF-vdW are single points on those. These calculations missed our marks against measured monolayers, as their changes of work function are off by 69 to 87%, mostly too negative, and their energies are unchecked. A second, harder search of 55 random layers found a packing over 0.1 eV lower for 3 of them, by up to 0.3 eV (16%). It moved their changes of work function, which depend strongly on the packing, by about 0.14 eV (12%) on average, and by up to 1.6 eV."], "members": [{"member": "R = 1H,1H,2H,2H-perfluorohexyl", "rev-vdW-DF2": -2.02, "r²SCAN+rVV10": -2.35, "optB88-vdW": -2.22, "BEEF-vdW": -1.54}, {"member": "R = 1H,1H,2H,2H-perfluorodecyl", "rev-vdW-DF2": -2.16, "r²SCAN+rVV10": -2.59, "optB88-vdW": -2.59, "BEEF-vdW": -1.78}], "agreement": {"margin": 0.1, "all methods": {"on_each_member's_sign": {"agree": 2, "disagree": 0}, "on_each_pair's_order": {"agree": 1, "disagree": 0}}, "r²SCAN+rVV10 against rev-vdW-DF2": {"on_each_member's_sign": {"agree": 2, "disagree": 0}, "on_each_pair's_order": {"agree": 1, "disagree": 0}, "mean_difference": -0.38, "mean_absolute_difference_as_percent_of_the_mean_size": 18.2, "mean_absolute_difference_in_changes_between_members_as_percent_of_their_mean_size": 71.4}, "optB88-vdW against rev-vdW-DF2": {"on_each_member's_sign": {"agree": 2, "disagree": 0}, "on_each_pair's_order": {"agree": 1, "disagree": 0}, "mean_difference": -0.315, "mean_absolute_difference_as_percent_of_the_mean_size": 15.1, "mean_absolute_difference_in_changes_between_members_as_percent_of_their_mean_size": 164.3}, "BEEF-vdW against rev-vdW-DF2": {"on_each_member's_sign": {"agree": 2, "disagree": 0}, "on_each_pair's_order": {"agree": 1, "disagree": 0}, "mean_difference": 0.43, "mean_absolute_difference_as_percent_of_the_mean_size": 20.6, "mean_absolute_difference_in_changes_between_members_as_percent_of_their_mean_size": 71.4}}}, {"quantity": "the change of work function, in eV", "methods_and_checks": ["Plane-wave PAW DFT in VASP 6.6.1, at 0 K with no vibrations. rev-vdW-DF2 relaxed the structures, and r²SCAN+rVV10, optB88-vdW and BEEF-vdW are single points on those. These calculations missed our marks against measured monolayers, as their changes of work function are off by 69 to 87%, mostly too negative, and their energies are unchecked. A second, harder search of 55 random layers found a packing over 0.1 eV lower for 3 of them, by up to 0.3 eV (16%). It moved their changes of work function, which depend strongly on the packing, by about 0.14 eV (12%) on average, and by up to 1.6 eV."], "members": [{"member": "R = 1H,1H,2H,2H-perfluorohexyl", "rev-vdW-DF2": -0.92, "r²SCAN+rVV10": -0.89, "optB88-vdW": -0.89, "BEEF-vdW": -0.77}, {"member": "R = 1H,1H,2H,2H-perfluorodecyl", "rev-vdW-DF2": -0.3, "r²SCAN+rVV10": -0.28, "optB88-vdW": -0.27, "BEEF-vdW": -0.15}], "agreement": {"margin": 0.3, "all methods": {"on_each_member's_sign": {"agree": 1, "disagree": 0, "too_close_to_tell": 1}, "on_each_pair's_order": {"agree": 1, "disagree": 0}}, "r²SCAN+rVV10 against rev-vdW-DF2": {"on_each_member's_sign": {"agree": 1, "disagree": 0, "too_close_to_tell": 1}, "on_each_pair's_order": {"agree": 1, "disagree": 0}, "mean_difference": 0.025, "mean_absolute_difference_as_percent_of_the_mean_size": 4.1, "mean_absolute_difference_in_changes_between_members_as_percent_of_their_mean_size": 1.6}, "optB88-vdW against rev-vdW-DF2": {"on_each_member's_sign": {"agree": 1, "disagree": 0, "too_close_to_tell": 1}, "on_each_pair's_order": {"agree": 1, "disagree": 0}, "mean_difference": 0.03, "mean_absolute_difference_as_percent_of_the_mean_size": 4.9, "mean_absolute_difference_in_changes_between_members_as_percent_of_their_mean_size": 0.0}, "BEEF-vdW against rev-vdW-DF2": {"on_each_member's_sign": {"agree": 1, "disagree": 0, "too_close_to_tell": 1}, "on_each_pair's_order": {"agree": 1, "disagree": 0}, "mean_difference": 0.15, "mean_absolute_difference_as_percent_of_the_mean_size": 24.6, "mean_absolute_difference_in_changes_between_members_as_percent_of_their_mean_size": 0.0}}}]}